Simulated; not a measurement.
{"material": "P2₁/m Ir₄Si₅(001) on Fm-3m PbSe(100)", "family": "metals on semiconductors and insulators", "design": {"substrate": "PbSe", "film": "Ir4Si5", "fit": 1}, "method": "One abrupt interface between two stoichiometric slabs in vacuum, at 0 K, with the film strained to the substrate. Indices are on the axes of each space group's standard setting. Each crystal was relaxed beforehand in r²SCAN+rVV10 in VASP. The learned potential PET-MAD ranked its faces and endings, and with D3 chose the arrangement, and but for magnetic metals and some other magnets set the film's thinning and inner displacements and each slab's far face, which DFT holds as they are. r²SCAN+rVV10 in our DFT code (PAW, 480 eV, dipole correction) relaxed up to 6 Å on each side of the interface, and the same atoms of each slab alone, for up to three pairs of endings. The values are those of the pair with the highest work of separation less the cost of its two cuts, which is the potential's less what the bare slabs gain in DFT. Band edges are those of the unstrained bulk crystals in HSE06, plus any spin–orbit shift, lined up by the atoms' potentials in each slab's middle, and followed to the interface along any field there. The spin–orbit shifts of PbSe are HSE06's own, on that build. They're how far the whole zone's edges move, against the mean potential, when the coupling is turned on.", "check_against_measurements": {"summary": "The barriers were compared with published measurements on 249 pairs, whatever face was measured and with a pair's two barriers related by its measured gap, and were 0.45 eV off for electrons and 0.53 for holes (root mean square), with the largest misses on wide gaps. Their differences between two substrates under one metal beat predicting none, though for electrons only narrowly without the gaps of over 5 eV, but those between two metals on one substrate didn't: they were 0.44 eV off against 0.38, though 70% of those measured at 0.2 eV or more had the right sign. The works were compared with those of 62 pairs, mostly from liquid drops on ceramics or glass and then raised by 28% (the median by which the solid metals' calculated surface energies exceed their liquids' measured surface tensions), and were 0.76 J/m² too high on average, most of all on nitrides, SiC and diamond, and their differences were worse than predicting none (1.04 against 0.54 J/m²). The dipole is unchecked. Where two metals' barriers were calculated to differ by 0.65 eV or more, the measured difference was typically a third of that, so a ranking of metals is the calculation's, and may not hold in real contacts. The 25 electron barriers that were calculated at 0.6 eV or less, with 1.5 eV or more for holes, were 0.5 eV too low on average. About a fifth of the library was added after this comparison: most of its magnets, ordered alloys and semimetals, every crystal of over 24 atoms, and those with Pr, Nd or a noble gas. Eleven electron barriers with those metals, seven of them Cr's, were then 0.77 eV off, or 0.43 without Cr on BN, which was 2.2 eV too low. Three more were stopped unfinished.", "properties": {"electron barrier": {"bar": "missed, with an error in a change of substrate of 0.63 eV, against a bar of 0.40 and 1.31 for predicting no change", "least_change_taken_as_resolved": "0.65 eV"}, "hole barrier": {"bar": "missed, with an error in a change of substrate of 0.80 eV, against a bar of 0.40 and 1.71 for predicting no change", "least_change_taken_as_resolved": "0.8 eV"}}, "failed": {"a barrier's change between two metals on one substrate": "an error of 0.44 eV, against a bar of 0.40 and 0.38 for predicting no change", "work of separation": "an error in a change of 1.04 J/m², against a bar of 0.45 and 0.54 for predicting no change"}}, "known_limit": "Against measurements of liquid metals on crystals with a gap, this method's works of separation did worse than predicting no change. They are those of ideal, clean faces, and can be many times the measured ones, above all on diamond, SiC and nitrides. Our DFT code often warns that a k-mesh, which is shifted off Γ, lacks the crystal's symmetry. For 107 bulk crystals with that warning, the HSE06 gaps were within 0.1 eV of VASP's. Its effect on the slabs is untested.", "warnings": ["Nothing tests how far the two crystals would react in time, or whether this interface could be grown. Other faces, endings or oxygen contents can give very different values."], "caution": "Some of these results are doubtful; see the notes after them.", "substrate": {"formula": "PbSe", "space_group": "Fm-3m", "lattice_lengths_A": [6.145, 6.145, 6.145], "face": "(100)", "cells_in_the_ending": 1, "outer_planes_before_relaxing": "PbSe, PbSe at 3.1 Å", "on_the_relaxed_bare_face": "each element's outermost atom lies at a depth of 0.0 Å for Se and 0.0 Å for Pb", "hse06_gap_eV": 0.15, "r2scan_rvv10_gap_without_spin_orbit_coupling_eV": 0.57, "spin_orbit_coupling_included": true, "bare_ionisation_energy_eV": 4.51, "bare_electron_affinity_eV": 4.36}, "film": {"formula": "Ir4Si5", "space_group": "P2_1/m", "lattice_lengths_A": [5.893, 3.611, 12.346], "face": "(001)", "cells_in_the_ending": 1, "outer_planes_before_relaxing": "Si, Ir at 0.3 Å, Ir at 1.5 Å, Si at 1.9 Å", "on_the_relaxed_bare_face": "each element's outermost atom lies at a depth of 0.0 Å for Si and 0.5 Å for Ir", "note": "The lattice lengths are the unstrained crystal's, and the bare levels the strained film's.", "bare_work_function_eV": 4.79}, "fit": "5 cells of Ir₄Si₅(001) on 6 of PbSe(100), with [100] along [001], in 113.3 Å² and 186 atoms; the film is strained by +4.3% and +2.1% in the plane and −1.4% along its normal", "values": {"electron_barrier_eV": null, "hole_barrier_eV": null, "work_of_separation_J_per_m2": 1.1, "shortest_distance_across_A": 2.45, "interface_dipole_eV": null}, "standard_errors": {"work_of_separation_J_per_m2": 0.02, "electron_barrier_eV": null, "hole_barrier_eV": null, "interface_dipole_eV": null, "shortest_distance_across_A": 0.09}, "definitions": {"electron_barrier_eV": "The substrate's conduction edge less the Fermi level.", "hole_barrier_eV": "The Fermi level less the substrate's valence edge.", "work_of_separation_J_per_m2": "The energy to part the interface into two relaxed slabs, with the film still strained.", "shortest_distance_across_A": "The shortest distance between an atom of the substrate and one of the film.", "interface_dipole_eV": "How far joining raises the film's levels against the substrate's, from where a common vacuum level puts them.", "standard_errors": "Rough allowances for tied endings, a field in a slab, charge in r²SCAN's bands or a semimetal's gap on the k-mesh. They aren't statistical, and leave out the method's own error."}, "search": ["the learned potential PET-MAD, with D3's dispersion, relaxed 30 placings of 3 pairs of endings, and has a work of separation of 1.11 J/m² for this one", "PbSe ends, before relaxing and in one cell of its face, in PbSe, PbSe at 3.1 Å", "Ir₄Si₅ ends, before relaxing and in one cell of its face, in Si, Ir at 0.3 Å, Ir at 1.5 Å, Si at 1.9 Å"], "other_endings": null, "bonding": "shortest distance across 2.45 Å (Si–Se, the film's atom first); contacts within 1.17 times their covalent radii and 0.7 Å of both atoms' shortest: Si–Se 2.6 per nm² at 2.45–2.62 Å, Ir–Se 5.3 per nm² at 2.61–2.85 Å, Si–Pb 1.8 per nm² at 2.71–2.92 Å, Ir–Pb 7.1 per nm² at 2.84–3.23 Å", "structure": {"cell_A": [[4.345, 4.345, 0.0], [-13.036, 13.036, 0.0], [0.0, 0.0, 48.0]], "symbols": "Pb Se Pb Se Pb Se Pb Se Pb Se Pb Se Pb Se Pb Se Pb Se Pb Se Pb Se Pb Se Pb Se Pb Se Pb Se Pb Se Pb Se Pb Se Pb Se Pb Se Pb Se Pb Se Pb Se Pb Se Pb Se Pb Se Pb Se Pb Se Pb Se Pb Se Pb Se Pb Se Pb Se Pb Se Pb Se Pb Se Pb Se Pb Se Pb Se Pb Se Pb Se Pb Se Pb Se Pb Se Pb Se Pb Se Pb Se Pb Se Si Si Ir Ir Si Si Ir Ir Si Si Ir Ir Si Si Si Ir Ir Si Si Si Ir Ir Si Si Ir Ir Si Si Ir Ir Si Si Si Ir Ir Si Si Si Ir Ir Si Si Ir Ir Si Si Ir Ir Si Si Si Ir Ir Si Si Si Ir Ir Si Si Ir Ir Si Si Ir Ir Si Si Si Ir Ir Si Si Si Ir Ir Si Si Ir Ir Si Si Ir Ir Si Si Si Ir Ir Si", "substrate_atoms": 96, "positions_from_the_learned_potential_A": [[-6.52, 10.86, 6.71], [-4.35, 13.03, 6.69], [-4.35, 13.04, 9.59], [-6.52, 10.86, 9.59], [-6.52, 10.86, 12.79], [-4.35, 13.04, 12.79], [-4.35, 13.04, 15.87], [-6.52, 10.86, 15.87], [-6.52, 10.86, 18.94], [-4.35, 13.04, 18.94], [-4.35, 13.04, 22.01], [-6.52, 10.86, 22.01], [-6.52, 10.85, 25.01], [-4.37, 12.99, 24.9], [-8.63, 8.98, 27.9], [-6.62, 10.8, 28.71], [-6.52, 15.21, 6.71], [-8.69, 13.03, 6.69], [-8.69, 13.04, 9.59], [-6.52, 15.2, 9.59], [-6.52, 15.21, 12.79], [-8.69, 13.04, 12.79], [-8.69, 13.04, 15.87], [-6.52, 15.21, 15.87], [-6.52, 15.21, 18.94], [-8.69, 13.04, 18.94], [-8.69, 13.04, 22.01], [-6.52, 15.21, 22.01], [-6.57, 15.17, 24.96], [-8.67, 13.05, 25.01], [-8.43, 13.29, 28.95], [-10.73, 11.09, 28.06], [-2.18, 6.52, 6.71], [-0.0, 8.68, 6.69], [-0.0, 8.69, 9.59], [-2.18, 6.51, 9.59], [-2.17, 6.52, 12.79], [-0.0, 8.69, 12.79], [-0.0, 8.69, 15.87], [-2.17, 6.52, 15.87], [-2.17, 6.52, 18.94], [-0.0, 8.69, 18.94], [-0.0, 8.69, 22.01], [-2.17, 6.52, 22.01], [-2.17, 6.5, 25.05], [-4.3, 4.37, 24.92], [-4.35, 4.42, 27.92], [-2.28, 6.44, 28.33], [-2.18, 10.86, 6.71], [-4.35, 8.68, 6.69], [-4.35, 8.69, 9.59], [-2.18, 10.86, 9.59], [-2.17, 10.86, 12.79], [-4.35, 8.69, 12.79], [-4.35, 8.69, 15.87], [-2.17, 10.86, 15.87], [-2.17, 10.86, 18.94], [-4.35, 8.69, 18.94], [-4.35, 8.69, 22.01], [-2.17, 10.86, 22.01], [-2.18, 10.83, 25.01], [-4.33, 8.71, 25.03], [-3.86, 8.82, 29.08], [-6.3, 6.58, 28.2], [2.17, 2.17, 6.71], [-8.69, 17.37, 6.69], [4.34, 4.34, 9.59], [2.17, 2.17, 9.59], [2.17, 2.17, 12.79], [0.0, 0.0, 12.79], [0.0, 0.0, 15.87], [2.17, 2.17, 15.87], [2.17, 2.17, 18.94], [0.0, 0.0, 18.94], [0.0, 0.0, 22.01], [2.17, 2.17, 22.01], [-10.87, 15.12, 25.22], [4.34, 4.34, 25.0], [-8.76, 17.22, 28.04], [-10.82, 15.12, 28.44], [2.17, 6.52, 6.71], [-0.0, 4.34, 6.69], [-0.0, 4.34, 9.59], [2.17, 6.51, 9.59], [2.17, 6.52, 12.79], [-0.0, 4.35, 12.79], [-0.0, 4.35, 15.87], [2.17, 6.52, 15.87], [2.17, 6.52, 18.94], [-0.0, 4.35, 18.94], [-0.0, 4.35, 22.01], [2.17, 6.52, 22.01], [-2.14, 2.18, 25.0], [0.0, 4.34, 25.05], [0.16, 4.83, 28.88], [-1.94, 2.47, 28.34], [-4.81, 6.64, 41.31], [-3.86, 10.2, 40.58], [-3.46, 7.99, 39.96], [-6.57, 7.48, 40.0], [-1.84, 9.61, 38.87], [-5.35, 8.7, 38.17], [-3.11, 8.34, 37.25], [-6.98, 7.07, 37.25], [-4.74, 6.7, 36.35], [-3.95, 10.12, 35.65], [-3.56, 7.86, 34.51], [-6.65, 7.42, 34.51], [-1.92, 9.52, 33.99], [-5.26, 8.82, 33.05], [-2.93, 11.18, 32.26], [-2.6, 8.86, 31.82], [-6.03, 8.36, 30.93], [-5.52, 6.07, 30.52], [-7.42, 9.25, 41.31], [-6.47, 12.8, 40.58], [-6.07, 10.6, 39.96], [-9.18, 10.09, 40.0], [-4.44, 12.22, 38.87], [-7.96, 11.31, 38.17], [-5.72, 10.94, 37.25], [-9.59, 9.67, 37.25], [-7.35, 9.31, 36.35], [-6.55, 12.73, 35.65], [-6.2, 10.48, 34.57], [-9.22, 10.03, 34.53], [-4.57, 12.12, 34.01], [-7.88, 11.38, 32.98], [-5.43, 13.83, 32.23], [-5.34, 11.38, 31.94], [-8.21, 10.66, 30.79], [-4.0, 12.67, 30.54], [-10.02, 11.85, 41.31], [-9.08, 15.41, 40.58], [-8.68, 13.2, 39.96], [-11.79, 12.7, 40.0], [-7.05, 14.83, 38.87], [-10.56, 13.92, 38.17], [-8.33, 13.55, 37.25], [-12.2, 12.28, 37.25], [-9.95, 11.92, 36.35], [-9.16, 15.33, 35.65], [-8.75, 13.1, 34.5], [-11.8, 12.67, 34.52], [-7.12, 14.76, 33.99], [-10.41, 14.05, 32.98], [-7.91, 16.52, 32.22], [-7.75, 14.21, 31.78], [-10.96, 13.63, 30.76], [-10.52, 11.28, 30.49], [0.4, 1.42, 41.31], [1.35, 4.98, 40.58], [1.75, 2.77, 39.96], [-1.36, 2.27, 40.0], [3.38, 4.4, 38.87], [-0.14, 3.49, 38.17], [2.1, 3.12, 37.25], [-1.77, 1.85, 37.25], [0.47, 1.49, 36.35], [1.27, 4.9, 35.65], [1.65, 2.67, 34.52], [-1.46, 2.21, 34.51], [3.32, 4.31, 34.0], [-0.06, 3.59, 33.04], [2.27, 5.94, 32.24], [2.75, 3.62, 31.86], [-0.74, 3.1, 30.9], [-0.24, 0.83, 30.67], [-2.2, 4.03, 41.31], [-1.25, 7.59, 40.58], [-0.86, 5.38, 39.96], [-3.97, 4.88, 40.0], [0.77, 7.01, 38.87], [-2.74, 6.09, 38.17], [-0.5, 5.73, 37.25], [-4.38, 4.46, 37.25], [-2.13, 4.1, 36.35], [-1.34, 7.51, 35.65], [-1.0, 5.29, 34.53], [-4.02, 4.82, 34.5], [0.63, 6.91, 33.96], [-2.67, 6.18, 32.91], [-0.25, 8.61, 32.2], [-0.1, 6.18, 31.81], [-3.22, 5.52, 30.67], [-3.04, 3.2, 30.48]], "relaxed_positions_A": [[-6.52, 10.86, 6.71], [-4.35, 13.03, 6.69], [-4.35, 13.04, 9.59], [-6.52, 10.86, 9.59], [-6.52, 10.86, 12.79], [-4.35, 13.04, 12.79], [-4.35, 13.04, 15.87], [-6.52, 10.86, 15.87], [-6.52, 10.86, 18.94], [-4.35, 13.04, 18.94], [-4.35, 13.04, 22.01], [-6.52, 10.86, 22.01], [-6.49, 10.81, 24.97], [-4.45, 12.93, 24.96], [-7.92, 9.11, 27.92], [-6.13, 10.81, 29.41], [-6.52, 15.21, 6.71], [-8.69, 13.03, 6.69], [-8.69, 13.04, 9.59], [-6.52, 15.2, 9.59], [-6.52, 15.21, 12.79], [-8.69, 13.04, 12.79], [-8.69, 13.04, 15.87], [-6.52, 15.21, 15.87], [-6.52, 15.21, 18.94], [-8.69, 13.04, 18.94], [-8.69, 13.04, 22.01], [-6.52, 15.21, 22.01], [-6.53, 15.11, 24.99], [-8.7, 13.03, 25.02], [-8.31, 13.29, 28.97], [-10.55, 10.96, 28.1], [-2.18, 6.52, 6.71], [-0.0, 8.68, 6.69], [-0.0, 8.69, 9.59], [-2.18, 6.51, 9.59], [-2.17, 6.52, 12.79], [0.0, 8.69, 12.79], [0.0, 8.69, 15.87], [-2.17, 6.52, 15.87], [-2.17, 6.52, 18.94], [0.0, 8.69, 18.94], [0.0, 8.69, 22.01], [-2.17, 6.52, 22.01], [-2.15, 6.47, 25.02], [-4.35, 4.32, 24.93], [-4.17, 4.39, 27.9], [-2.14, 6.36, 28.39], [-2.18, 10.86, 6.71], [-4.35, 8.68, 6.69], [-4.35, 8.69, 9.59], [-2.18, 10.86, 9.59], [-2.17, 10.86, 12.79], [-4.35, 8.69, 12.79], [-4.35, 8.69, 15.87], [-2.17, 10.86, 15.87], [-2.17, 10.86, 18.94], [-4.35, 8.69, 18.94], [-4.35, 8.69, 22.01], [-2.17, 10.86, 22.01], [-2.2, 10.78, 24.99], [-4.36, 8.69, 25.03], [-3.71, 8.72, 29.02], [-6.15, 6.52, 28.12], [2.17, 2.17, 6.71], [-8.69, 17.37, 6.69], [4.34, 4.34, 9.59], [2.17, 2.17, 9.59], [2.17, 2.17, 12.79], [0.0, 0.0, 12.79], [0.0, 0.0, 15.87], [2.17, 2.17, 15.87], [2.17, 2.17, 18.94], [0.0, 0.0, 18.94], [0.0, 0.0, 22.01], [2.17, 2.17, 22.01], [-10.8, 15.17, 25.01], [4.32, 4.32, 24.96], [-8.15, 17.53, 27.98], [-10.53, 15.13, 28.69], [2.17, 6.52, 6.71], [-0.0, 4.34, 6.69], [-0.0, 4.34, 9.59], [2.17, 6.51, 9.59], [2.17, 6.52, 12.79], [0.0, 4.35, 12.79], [0.0, 4.35, 15.87], [2.17, 6.52, 15.87], [2.17, 6.52, 18.94], [0.0, 4.35, 18.94], [0.0, 4.35, 22.01], [2.17, 6.52, 22.01], [-2.14, 2.13, 25.02], [0.01, 4.37, 25.03], [0.31, 4.83, 28.96], [-1.78, 2.46, 28.38], [-4.88, 6.69, 41.36], [-3.93, 10.25, 40.63], [-3.53, 8.04, 40.01], [-6.64, 7.54, 40.04], [-1.91, 9.67, 38.92], [-5.42, 8.76, 38.22], [-3.18, 8.39, 37.3], [-7.06, 7.12, 37.3], [-4.81, 6.76, 36.4], [-4.02, 10.17, 35.7], [-3.62, 7.91, 34.54], [-6.71, 7.47, 34.57], [-2.0, 9.57, 34.01], [-5.34, 8.84, 33.11], [-2.91, 11.3, 32.27], [-2.6, 8.98, 31.81], [-5.99, 8.5, 30.92], [-5.52, 6.19, 30.51], [-7.49, 9.3, 41.36], [-6.54, 12.86, 40.63], [-6.14, 10.65, 40.01], [-9.25, 10.15, 40.04], [-4.51, 12.28, 38.92], [-8.03, 11.36, 38.22], [-5.79, 11.0, 37.3], [-9.66, 9.73, 37.3], [-7.42, 9.37, 36.4], [-6.62, 12.78, 35.7], [-6.26, 10.54, 34.6], [-9.32, 10.08, 34.58], [-4.62, 12.18, 34.03], [-7.97, 11.45, 33.1], [-5.51, 13.92, 32.27], [-5.31, 11.51, 31.91], [-8.35, 10.85, 30.9], [-3.98, 12.86, 30.53], [-10.09, 11.91, 41.36], [-9.15, 15.47, 40.63], [-8.75, 13.26, 40.01], [-11.86, 12.75, 40.04], [-7.12, 14.88, 38.92], [-10.63, 13.97, 38.22], [-8.4, 13.61, 37.3], [-12.27, 12.34, 37.3], [-10.02, 11.97, 36.4], [-9.23, 15.39, 35.7], [-8.86, 13.16, 34.56], [-11.9, 12.71, 34.58], [-7.22, 14.8, 34.02], [-10.52, 14.09, 33.05], [-7.99, 16.58, 32.27], [-7.84, 14.26, 31.82], [-11.07, 13.71, 30.81], [-10.63, 11.35, 30.52], [0.33, 1.48, 41.36], [1.28, 5.04, 40.63], [1.68, 2.83, 40.01], [-1.43, 2.33, 40.04], [3.31, 4.45, 38.92], [-0.21, 3.54, 38.22], [2.03, 3.18, 37.3], [-1.84, 1.91, 37.3], [0.4, 1.54, 36.4], [1.2, 4.96, 35.7], [1.56, 2.71, 34.58], [-1.54, 2.24, 34.58], [3.22, 4.34, 34.04], [-0.16, 3.61, 33.12], [2.24, 5.99, 32.3], [2.67, 3.64, 31.9], [-0.74, 3.11, 30.96], [-0.36, 0.81, 30.68], [-2.27, 4.09, 41.36], [-1.32, 7.64, 40.63], [-0.93, 5.44, 40.01], [-4.04, 4.93, 40.04], [0.7, 7.06, 38.92], [-2.81, 6.15, 38.22], [-0.57, 5.78, 37.3], [-4.45, 4.52, 37.3], [-2.2, 4.15, 36.4], [-1.41, 7.57, 35.7], [-1.07, 5.34, 34.56], [-4.1, 4.87, 34.54], [0.56, 6.96, 33.99], [-2.74, 6.22, 32.97], [-0.27, 8.7, 32.22], [-0.1, 6.26, 31.82], [-3.19, 5.62, 30.72], [-3.03, 3.29, 30.53]], "largest_force_eV_per_A": 0.074}, "notes_on_the_results": {"warnings": ["Spin–orbit coupling may close or invert PbSe's gap, so its edges may be out by a few tenths of an eV.", "The joined cell has rearranged, moving an atom of Se in PbSe by 1.3 Å, and another search could end elsewhere.", "The comparison with measurements had no search of the whole zone, and took every spin–orbit shift from r²SCAN, so it doesn't test how the edges of PbSe are found here.", "Another pair of endings ties with the first, in this ranking or in the potential's alone, so its values could have come first."], "why_null": "Values of electron_barrier_eV, hole_barrier_eV, interface_dipole_eV and other_endings that aren't known to be sound are left out."}, "run_times": ["structure search with the learned potential PET-MAD and D3 (186 atoms): 503 s on 16 vCPUs (AMD EPYC).", "r²SCAN+rVV10 potentials and edges of a bulk crystal in our DFT code (2 atoms): 4 s on 16 vCPUs (AMD EPYC).", "HSE06 band edges of a bulk crystal in our DFT code (2 atoms): 6 s on 16 vCPUs (AMD EPYC).", "r²SCAN+rVV10 relaxation of a slab in our DFT code, 7 runs (90 to 186 atoms): 152 to 3,170 s each on 16 vCPUs (AMD EPYC, Intel Xeon).", "r²SCAN+rVV10 single point of a slab in our DFT code, 3 runs (186 atoms): 424 to 719 s each on 60 vCPUs (Intel Xeon).", "r²SCAN+rVV10 single point of a slab in our DFT code, 4 runs (90 to 96 atoms): 82 to 125 s each on 16 vCPUs (AMD EPYC).", "HSE06 band edges of PbSe, at listed points and over the zone, in our DFT code (2 atoms): 9 s on 16 vCPUs (Intel Xeon).", "HSE06 band edges of PbSe over the zone, without and with spin–orbit coupling, each started from r²SCAN, in our DFT code (2 atoms): 41 s on 16 vCPUs (Intel Xeon)."]}